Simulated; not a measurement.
{"formula": "MnCu14In", "space_group": "Amm2", "property": "magnetic ground state among collinear orders", "method": {"name": "r²SCAN", "program": "dft", "known_error": "On metals of V to Ni other than oxides and halides in our tests, it told rightly whether a magnet has a net moment or is an antiferromagnet in 82 of 96, made strong magnets' net moments 14% too large on average, and gave moments to 13 of 22 that have no magnetic order. Its competing phases and elements may have used any of our builds. Put on one zero, their energies agreed within 0.13 meV per atom in nine of ten, but about one magnetic run in fifty ended in another state."}, "notes": ["The moments are spins alone, and a site's is that within a sphere whose radius is about 0.4 of its atom's shortest bond.", "A label such as Cu5 counts that element's sites, in the structure's order.", "Plain r²SCAN's moments in the antiferromagnetic metals that we tested were about right where the measured ones are large, but 1 to 2 μB too high where those are about 2 μB or less. Plain r²SCAN also gives moments, small or large, to many metals that have no magnetic order."], "caution": "Some of these results are doubtful; see the notes after them.", "values": {"magnetic_order": "antiferromagnetic", "kind_of_order_is_decided_in_this_method": true, "net_moment_μB_per_formula_unit": 0.0, "site_moments_μB": {"Mn": [3.83, -3.83], "Cu5": [0.05, -0.05, 0.0]}, "list_of_orders": [{"order": "the ground state's order (spins opposed in half of the Mn–Mn pairs at 5.16 Å and all at 8.41 Å)", "energy_meV_per_magnetic_atom": -40}, {"order": "spins opposed in half of the Mn–Mn pairs at 5.16 Å and none at 8.41 Å", "energy_meV_per_magnetic_atom": -39}, {"order": "spins opposed in all of the Mn–Mn pairs at 5.16 Å and all at 8.41 Å", "energy_meV_per_magnetic_atom": -32}, {"order": "spins opposed in all of the Mn–Mn pairs at 5.16 Å and none at 8.41 Å", "energy_meV_per_magnetic_atom": -32}, {"order": "parallel spins", "energy_meV_per_magnetic_atom": 0}]}, "structure": {"cell": {"a": 8.401, "b": 5.282, "c": 8.877}, "sites": [["Mn", "2a", 0, 0, 0], ["Cu", "2b", 0.5, 0, 0.1568], ["Cu", "2b", 0.5, 0, 0.655], ["Cu", "4c", 0.2534, 0, 0.8248], ["Cu", "4c", 0.2568, 0, 0.3235], ["Cu", "4d", 0, 0.2477, 0.25], ["Cu", "4e", 0.5, 0.251, 0.4039], ["Cu", "8f", 0.2619, 0.2438, 0.0779], ["In", "2a", 0, 0, 0.5025]], "relaxed_in": "r²SCAN", "starting_structure": "a guess, made by putting other elements into a known structure and scaling its cell"}, "ground_state": {"method": "r²SCAN", "program": "dft", "energy_above_hull_meV_per_atom": 67}, "notes_on_the_results": {"notes": ["By their coarse meshes of k-points, the list's energies can be several meV off.", "Spins are opposed in half of the Mn–Mn pairs at 5.16 Å and in all at 5.28 Å. The spins form alternating (111) layers, 4.0 Å apart.", "This is the lowest state found from six collinear starts. The list's distances and energies, per Mn, are from rougher runs with fewer k-points, on the structure relaxed from parallel spins. With the two compared states relaxed and with the full k-points, this state lies 51 meV per Mn below parallel spins. The list leaves out further states, from +9.7 up.", "By our own fit to the orders' energies, the Mn–Mn pairs at 5.16 Å favour opposed spins, yet this order has half of them parallel. So a non-collinear order, which this search leaves out, is likely to be lower."]}}